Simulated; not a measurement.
{"subject": "Diffusion of C along the Σ3 (110) twist boundary of Mo (bcc)", "series": ["Solutes and the host's own atoms diffusing along the Σ3 (110) twist boundary of Mo (bcc), in which the moving element changes", "Diffusion of C along grain boundaries of Mo (bcc), in which the boundary changes", "Diffusion of C along the Σ3 (110) twist boundary of metals, in which the host changes"], "method": "Plane-wave PAW r²SCAN, at a cutoff of 450 eV, with no spin–orbit coupling, zero-point energy, tunnelling or entropy. The periodic cell has 156 sites and one defect, 9.5 Å from its images. Its size is fixed, as are the atoms at its second boundary, 15.6 Å away on one side and 13.5 Å on the other side. The perfect crystal's cell has 128 sites, and meshes that are about as dense. A learned potential proposed the defect's forms and the hops between them, some of several atoms at once, within about 4.5 Å of the boundary. An optimiser of ours then relaxed on r²SCAN's forces the forms that might be lowest, and the forms and saddles of the lowest routes, aiming at 0.03 eV/Å, on 4 k-points and with a Gaussian smearing of 0.25 eV. Those runs had no spin. Hops in which atoms pass from site to site in a ring round the cell were left out. Each relaxed hop was traced from end to end, in steps that move no atom by more than about 1 Å, so a short one may have no points but its ends and its top. No frequencies were calculated. Each energy is a single point on 23 k-points, with a search for lower electronic states, extrapolated from a smearing of 0.15 eV. There the program solves a few k-points and interpolates to the rest, and the search's trials take a coarser mesh. The other methods are such single points on r²SCAN's deciding structures, on 23 k-points, scaled to their own volume of Mo: PBEsol (390 eV, lengths × 0.9932) and RPBE (390 eV, lengths × 1.008). Lengths, charges and moments are r²SCAN's. A route is a chain of hops that carries C on without end, at least partly along the named direction, and its migration barrier is its highest point over that defect's lowest form. Each activation energy counts from the lowest state in its own cell, so where the boundary binds the mover it can have a higher one than the crystal and still carry more. An activation energy adds the cost of forming that defect from the lowest state of C in the same cell, with the host's atoms taken from or given to the perfect crystal. C was made to travel only as an interstitial.", "known_errors": "In random cases without a gap, a second search, twice as hard and on another potential, changed the easiest direction's value by 0.03 eV on average (2% of the mean value), and by over 0.1 eV in 4 of 32, and the other direction's by 0.02 eV on average (1% of the mean value), and by over 0.1 eV in 3 of 32. In tests, mostly of metals' grain boundaries, a new search in a cell of about twice the area changed the easiest direction's value by 0.15 eV on average (8% of the mean value), and by over 0.1 eV in 7 of 12, and the other direction's by 0.13 eV on average (6% of the mean value), and by over 0.1 eV in 3 of 11. One ordered boundary or interface at 0 K isn't a real one, which is more disordered and has many routes.", "lab_check": "This sort missed its lab check, of activation energies in metals. Differences between guests in one metal were off by 0.41 eV, or 148% of their measured size. Differences between metals' self-diffusion were off by 0.50 eV, or 54% of their measured size. Most guests' measurements are of the triple product, which includes segregation, and were compared with the route's top over the guest in the perfect crystal. The median of three of our higher-energy boundaries stood for a polycrystal. Each was taken in its easiest direction, though a real polycrystal needs the harder ones too.", "clean_boundary": {"method": "r²SCAN", "crystal": "bcc", "sigma": 3, "disorientation_deg": 60.0, "energy_J_m2": 0.673, "excess_volume_A": 0.07, "work_of_separation_J_m2": 5.39, "roomiest_hole_radius_A": 1.93, "roomiest_hole_radius_in_the_bulk_A": 1.76, "repeat_in_coincidence_cells": 1, "found_by": "A search of 2,604 trials on interatomic potentials, ranked by the learned PET-MAD, varied the grains' slide, the boundary's number of atoms and its repeat, at the crystal's composition. r²SCAN relaxed the lowest candidates, and this is the lowest of those that ended soundly, or the simplest that ties with it."}, "doubts": ["Some of these results are doubtful; see the notes after them."], "in_the_perfect_crystal": [{"defect": "C on a site", "searched": {"PET-MAD": {"starts": 5, "forms": 1}, "r²SCAN": {"forms": 1}}, "forms": [{"form": "A", "C": {"neighbours_A": {"Mo": [2.12, 2.12, 2.12, 2.12, 2.12]}, "next_atom_beyond_those_A": 3.42, "Voronoi_volume_A3": 13.0, "from_the_nearest_Mo_site_A": 1.31, "Bader_charge_e": -1.35}, "over_the_lowest_form_eV": {"r²SCAN": 0.0}}], "lowest_form_over_the_lowest_state_of_C_here_eV": {"r²SCAN": 1.39, "PBEsol": 1.29, "RPBE": 1.24}}, {"defect": "C as an interstitial", "searched": {"PET-MAD": {"starts": 18, "forms": 1, "paths": 9}, "r²SCAN": {"forms": 1, "paths": 1}}, "forms": [{"form": "A", "C": {"neighbours_A": {"Mo": [1.94, 1.94, 2.18, 2.18, 2.18, 2.18]}, "next_atom_beyond_those_A": 3.54, "Voronoi_volume_A3": 9.2, "Bader_charge_e": -1.55}, "over_the_lowest_form_eV": {"r²SCAN": 0.0}}], "lowest_form_over_the_lowest_state_of_C_here_eV": {"r²SCAN": 0.0, "PBEsol": 0.0, "RPBE": 0.0}, "main_hops": [{"hop": 1, "between_forms": ["A", "A"], "atoms_that_move_A": [["C", 1.58]], "C_at_the_top": {"neighbours_A": {"Mo": [1.98, 1.99, 1.99, 1.99]}, "next_atom_beyond_those_A": 2.82, "Voronoi_volume_A3": 10.2, "Bader_charge_e": -1.39}, "top_over_its_two_ends_eV": {"r²SCAN": [1.32, 1.32]}, "top_over_the_lowest_form_eV": {"r²SCAN": 1.32}}], "lowest_route_in_any_direction": {"hops_in_a_repeat": 2, "repeat_A": 3.15, "highest_hop": 1, "migration_barrier_eV": {"r²SCAN": 1.32, "PBEsol": 1.33, "RPBE": 1.24}}}], "at_the_boundary": [{"defect": "C on a site", "searched": {"PET-MAD": {"starts": 28, "forms": 11}, "r²SCAN": {"forms": 3}}, "forms": [{"form": "A", "C": {"height_A": 1.13, "neighbours_A": {"Mo": [2.08, 2.08, 2.13, 2.14, 2.14]}, "next_atom_beyond_those_A": 3.36, "Voronoi_volume_A3": 12.7, "from_the_nearest_Mo_site_A": 1.38, "Bader_charge_e": -1.39}, "over_the_lowest_form_eV": {"r²SCAN": 0.0}}, {"form": "B", "C": {"height_A": 1.12, "neighbours_A": {"Mo": [2.08, 2.08, 2.14, 2.14, 2.14]}, "next_atom_beyond_those_A": 3.34, "Voronoi_volume_A3": 12.7, "from_the_nearest_Mo_site_A": 1.41, "Bader_charge_e": -1.39}, "over_the_lowest_form_eV": {"r²SCAN": 0.04}}], "lowest_form_over_the_lowest_state_of_C_here_eV": {"r²SCAN": 1.95, "PBEsol": 1.92, "RPBE": 1.79}}, {"defect": "C as an interstitial", "searched": {"PET-MAD": {"starts": 156, "forms": 43, "paths": 668}, "r²SCAN": {"forms": 19, "paths": 15, "further_tops_looked_at": 23}}, "forms": [{"form": "A", "C": {"height_A": 0.01, "neighbours_A": {"Mo": [2.04, 2.05, 2.05, 2.06, 2.2, 2.2]}, "next_atom_beyond_those_A": 3.29, "Voronoi_volume_A3": 9.3, "Bader_charge_e": -1.56}, "over_the_lowest_form_eV": {"r²SCAN": 0.0}}, {"form": "B", "C": {"height_A": 1.12, "neighbours_A": {"Mo": [1.98, 1.98, 2.16, 2.16, 2.19, 2.2]}, "next_atom_beyond_those_A": 3.53, "Voronoi_volume_A3": 9.4, "Bader_charge_e": -1.56}, "over_the_lowest_form_eV": {"r²SCAN": 0.45}}, {"form": "C", "C": {"height_A": 1.14, "neighbours_A": {"Mo": [1.98, 1.99, 2.16, 2.16, 2.19, 2.2]}, "next_atom_beyond_those_A": 3.53, "Voronoi_volume_A3": 9.4, "Bader_charge_e": -1.57}, "over_the_lowest_form_eV": {"r²SCAN": 0.48}}, {"form": "D", "C": {"height_A": 0.02, "neighbours_A": {"Mo": [1.98, 1.99, 2.12, 2.15, 2.19, 2.24]}, "next_atom_beyond_those_A": 3.16, "Voronoi_volume_A3": 9.4, "Bader_charge_e": -1.55}, "over_the_lowest_form_eV": {"r²SCAN": 0.5}}, {"form": "E", "C": {"height_A": 0.01, "neighbours_A": {"Mo": [1.98, 1.99, 2.12, 2.16, 2.19, 2.24]}, "next_atom_beyond_those_A": 3.16, "Voronoi_volume_A3": 9.4, "Bader_charge_e": -1.55}, "over_the_lowest_form_eV": {"r²SCAN": 0.52}}, {"form": "F", "C": {"height_A": 0.02, "neighbours_A": {"Mo": [1.97, 1.97, 2.15, 2.17, 2.2, 2.25]}, "next_atom_beyond_those_A": 3.12, "Voronoi_volume_A3": 9.5, "Bader_charge_e": -1.54}, "over_the_lowest_form_eV": {"r²SCAN": 0.67}}, {"form": "G", "C": {"height_A": 0.01, "neighbours_A": {"Mo": [1.97, 1.97, 2.15, 2.18, 2.2, 2.25]}, "next_atom_beyond_those_A": 3.11, "Voronoi_volume_A3": 9.5, "Bader_charge_e": -1.54}, "over_the_lowest_form_eV": {"r²SCAN": 0.69}}], "lowest_form_over_the_lowest_state_of_C_here_eV": {"r²SCAN": 0.0, "PBEsol": 0.0, "RPBE": 0.0}, "main_hops": [{"hop": 1, "between_forms": ["B", "E"], "atoms_that_move_A": [["C", 1.63]], "C_at_the_top": {"height_A": 0.53, "neighbours_A": {"Mo": [1.98, 2.01, 2.02, 2.08]}, "next_atom_beyond_those_A": 2.54, "Voronoi_volume_A3": 10.2, "Bader_charge_e": -1.41}, "top_over_its_two_ends_eV": {"r²SCAN": [1.23, 1.16]}, "top_over_the_lowest_form_eV": {"r²SCAN": 1.69}}, {"hop": 2, "between_forms": ["D", "C"], "atoms_that_move_A": [["C", 1.61]], "C_at_the_top": {"height_A": 0.55, "neighbours_A": {"Mo": [1.99, 2.01, 2.02, 2.08]}, "next_atom_beyond_those_A": 2.53, "Voronoi_volume_A3": 10.2, "Bader_charge_e": -1.41}, "top_over_its_two_ends_eV": {"r²SCAN": [1.18, 1.21]}, "top_over_the_lowest_form_eV": {"r²SCAN": 1.69}}, {"hop": 3, "between_forms": ["B", "G"], "atoms_that_move_A": [["C", 1.65]], "C_at_the_top": {"height_A": 0.52, "neighbours_A": {"Mo": [1.98, 2.0, 2.02, 2.05]}, "next_atom_beyond_those_A": 2.57, "Voronoi_volume_A3": 10.3, "Bader_charge_e": -1.4}, "top_over_its_two_ends_eV": {"r²SCAN": [1.41, 1.18]}, "top_over_the_lowest_form_eV": {"r²SCAN": 1.87}}, {"hop": 4, "between_forms": ["F", "C"], "atoms_that_move_A": [["C", 1.63]], "C_at_the_top": {"height_A": 0.54, "neighbours_A": {"Mo": [1.98, 2.0, 2.02, 2.05]}, "next_atom_beyond_those_A": 2.57, "Voronoi_volume_A3": 10.3, "Bader_charge_e": -1.4}, "top_over_its_two_ends_eV": {"r²SCAN": [1.23, 1.41]}, "top_over_the_lowest_form_eV": {"r²SCAN": 1.89}}, {"hop": 5, "between_forms": ["D", "F"], "atoms_that_move_A": [["C", 1.46]], "C_at_the_top": {"height_A": 0.06, "neighbours_A": {"Mo": [1.98, 1.99, 2.0, 2.01]}, "next_atom_beyond_those_A": 2.81, "Voronoi_volume_A3": 10.5, "Bader_charge_e": -1.38}, "top_over_its_two_ends_eV": {"r²SCAN": [1.55, 1.39]}, "top_over_the_lowest_form_eV": {"r²SCAN": 2.05}}], "lowest_route_along_[1-12]": {"hops_in_a_repeat": 8, "repeat_A": {"[1-12]": 7.72, "[1-1-1]": 0.0}, "highest_hop": 4, "migration_barrier_eV": {"r²SCAN": 1.89, "PBEsol": 1.91, "RPBE": 1.79}}, "lowest_route_along_[1-1-1]": {"hops_in_a_repeat": 3, "repeat_A": {"[1-12]": 0.0, "[1-1-1]": 2.73}, "highest_hop": 5, "migration_barrier_eV": {"r²SCAN": 2.05, "PBEsol": 2.11, "RPBE": 1.94}}}], "result": {"in the perfect crystal": {"carried_in_r²SCAN_by": "C as an interstitial", "activation_energy_eV": {"r²SCAN": 1.32, "PBEsol": 1.33, "RPBE": 1.24}}, "along [1-12]": {"carried_in_r²SCAN_by": "C as an interstitial", "activation_energy_eV": {"r²SCAN": 1.89, "PBEsol": 1.91, "RPBE": 1.79}}, "along [1-1-1]": {"carried_in_r²SCAN_by": "C as an interstitial", "activation_energy_eV": {"r²SCAN": 2.05, "PBEsol": 2.11, "RPBE": 1.94}}, "segregation_energy_eV_negative_if_bound": {"r²SCAN": -1.27, "PBEsol": -1.25, "RPBE": -1.17}, "easiest_top_over_the_lowest_state_in_the_perfect_crystal_eV": {"r²SCAN": 0.63, "PBEsol": 0.66, "RPBE": 0.62}, "easiest_direction_less_the_perfect_crystal_eV": {"r²SCAN": 0.57, "PBEsol": 0.57, "RPBE": 0.54}, "agreement": "The methods agree on the sign. In r²SCAN, PBEsol and RPBE the activation energy is higher along the boundary. They span 0.03 eV, or 5% of the largest.", "with_the_segregation_energy_counted": {"about": "That difference plus the segregation energy is the change in the activation energy of the flux of C, while it's dilute and in equilibrium with the perfect crystal. A strongly bound one soon fills its sites, and then gains less.", "easiest_direction_less_the_perfect_crystal_eV": {"r²SCAN": -0.69, "PBEsol": -0.68, "RPBE": -0.62}, "agreement": "The methods agree on the sign. In r²SCAN, PBEsol and RPBE that flux has a lower activation energy along the boundary. They span 0.07 eV, or 10% of the largest."}, "log10_rates": {"about": "The common logarithm of (kT/h) exp(−E/kT), per second, with that activation energy as E. The prefactor is assumed, and entropies and correlation are left out, so it may be off by a few powers of ten.", "at_100_C": {"easiest direction": {"r²SCAN": -12.6, "PBEsol": -12.9, "RPBE": -11.3, "spread": 1.6}, "perfect crystal": {"r²SCAN": -4.9, "PBEsol": -5.1, "RPBE": -3.9, "spread": 1.2}}, "at_400_C": {"easiest direction": {"r²SCAN": -1.0, "PBEsol": -1.2, "RPBE": -0.3, "spread": 0.9}, "perfect crystal": {"r²SCAN": 3.3, "PBEsol": 3.2, "RPBE": 3.9, "spread": 0.7}}}}, "structures": {"of": "C as an interstitial, at the boundary, relaxed in r²SCAN", "cell_A": [[7.7178, 5.4573, 0.0], [-7.7178, 5.4573, 0.0], [-1.2939, -1.0299, 29.1011]], "boundary_at_z_A": 14.55, "symbols": "Mo Mo Mo Mo Mo Mo Mo Mo Mo Mo Mo Mo Mo Mo Mo Mo Mo Mo Mo Mo Mo Mo Mo Mo Mo Mo Mo Mo Mo Mo Mo Mo Mo Mo Mo Mo Mo Mo Mo Mo Mo Mo Mo Mo Mo Mo Mo Mo Mo Mo Mo Mo Mo Mo Mo Mo Mo Mo Mo Mo Mo Mo Mo Mo Mo Mo Mo Mo Mo Mo Mo Mo Mo Mo Mo Mo Mo Mo Mo Mo Mo Mo Mo Mo Mo Mo Mo Mo Mo Mo Mo Mo Mo Mo Mo Mo Mo Mo Mo Mo Mo Mo Mo Mo Mo Mo Mo Mo Mo Mo Mo Mo Mo Mo Mo Mo Mo Mo Mo Mo Mo Mo Mo Mo Mo Mo Mo Mo Mo Mo Mo Mo Mo Mo Mo Mo Mo Mo Mo Mo Mo Mo Mo Mo Mo Mo Mo Mo Mo Mo Mo Mo Mo Mo Mo Mo C", "lowest_form_A": [[3.86, 1.38, 0.01], [6.44, 2.28, 0.08], [1.28, 0.44, 0.08], [3.84, 1.32, 26.81], [1.29, -0.52, 26.82], [6.42, 0.38, 26.88], [3.86, 4.11, 0.01], [6.44, 5.01, 0.08], [1.28, 3.16, 0.08], [3.84, 4.05, 26.81], [1.29, 2.2, 26.82], [6.42, 3.11, 26.88], [3.86, 6.83, 0.01], [6.44, 7.74, 0.08], [1.28, 5.89, 0.08], [3.84, 6.77, 26.81], [1.29, 4.93, 26.82], [6.42, 5.84, 26.88], [3.86, 9.56, 0.01], [6.44, 10.47, 0.08], [1.28, 8.62, 0.08], [3.84, 9.5, 26.81], [1.29, 7.66, 26.82], [6.42, 8.56, 26.88], [5.14, 0.45, 2.27], [2.57, 2.28, 2.27], [-0.0, 1.36, 2.28], [3.85, 1.36, 4.49], [1.28, 0.45, 4.49], [6.42, 2.27, 4.49], [5.12, 0.45, 6.72], [-0.02, 1.36, 6.72], [2.56, 2.27, 6.72], [1.26, 0.44, 8.94], [6.4, 2.26, 8.94], [3.84, 1.36, 8.95], [-0.03, 1.37, 11.14], [2.54, 2.27, 11.15], [5.11, 0.45, 11.18], [6.42, -0.43, 13.37], [1.18, 0.3, 13.27], [3.81, 1.4, 13.46], [0.05, 1.37, 15.66], [5.16, -0.52, 15.76], [2.66, 0.26, 15.84], [6.45, 0.4, 17.96], [1.29, -0.51, 17.96], [3.88, 1.32, 17.98], [0.01, 1.31, 20.17], [2.59, 0.4, 20.18], [5.16, -0.51, 20.18], [1.29, -0.52, 22.4], [3.87, 1.31, 22.4], [6.44, 0.4, 22.41], [2.57, 0.4, 24.61], [-0.0, 1.31, 24.62], [5.15, -0.52, 24.62], [5.14, 3.18, 2.27], [2.57, 5.0, 2.27], [-0.0, 4.09, 2.28], [3.85, 4.09, 4.49], [1.28, 3.18, 4.49], [6.42, 5.0, 4.49], [5.13, 3.18, 6.72], [-0.02, 4.09, 6.72], [2.56, 5.0, 6.72], [1.27, 3.18, 8.94], [6.41, 5.0, 8.94], [3.84, 4.09, 8.95], [-0.04, 4.1, 11.14], [2.55, 5.0, 11.17], [5.11, 3.17, 11.17], [6.42, 2.29, 13.37], [1.24, 3.19, 13.33], [3.86, 4.13, 13.44], [-0.01, 4.1, 15.69], [5.16, 2.23, 15.76], [2.62, 3.16, 15.81], [6.45, 3.13, 17.95], [1.31, 2.23, 17.97], [3.89, 4.06, 17.99], [0.01, 4.04, 20.17], [2.58, 3.13, 20.18], [5.16, 2.22, 20.18], [1.29, 2.21, 22.4], [3.87, 4.04, 22.4], [6.44, 3.12, 22.41], [2.57, 3.12, 24.61], [-0.0, 4.04, 24.62], [5.15, 2.21, 24.62], [5.14, 5.91, 2.27], [2.57, 7.73, 2.27], [-0.0, 6.82, 2.28], [3.85, 6.82, 4.49], [1.28, 5.9, 4.49], [6.42, 7.73, 4.49], [5.13, 5.91, 6.71], [-0.02, 6.82, 6.72], [2.56, 7.72, 6.72], [1.27, 5.91, 8.94], [6.41, 7.73, 8.94], [3.84, 6.82, 8.95], [-0.02, 6.82, 11.16], [2.56, 7.72, 11.17], [5.12, 5.9, 11.16], [6.4, 4.99, 13.37], [1.26, 5.9, 13.37], [3.85, 6.81, 13.44], [0.0, 6.78, 15.68], [5.16, 4.97, 15.75], [2.58, 5.86, 15.75], [6.46, 5.87, 17.95], [1.3, 4.96, 17.96], [3.88, 6.77, 17.97], [0.01, 6.77, 20.17], [2.58, 5.86, 20.18], [5.16, 4.95, 20.18], [1.29, 4.94, 22.4], [3.87, 6.77, 22.4], [6.44, 5.86, 22.41], [2.57, 5.85, 24.61], [-0.0, 6.76, 24.62], [5.15, 4.94, 24.62], [5.14, 8.64, 2.27], [2.57, 10.46, 2.27], [-0.0, 9.55, 2.28], [3.85, 9.55, 4.48], [1.28, 8.63, 4.49], [6.42, 10.46, 4.49], [5.13, 8.64, 6.72], [-0.02, 9.54, 6.72], [2.56, 10.45, 6.72], [1.27, 8.63, 8.94], [6.41, 10.46, 8.94], [3.84, 9.54, 8.94], [-0.04, 9.52, 11.13], [2.56, 10.44, 11.16], [5.12, 8.63, 11.18], [6.41, 7.74, 13.37], [1.27, 8.57, 13.37], [3.84, 9.54, 13.44], [0.02, 9.51, 15.68], [5.15, 7.69, 15.75], [2.59, 8.53, 15.76], [6.46, 8.58, 17.95], [1.3, 7.68, 17.96], [3.89, 9.48, 17.99], [0.01, 9.5, 20.18], [2.58, 8.58, 20.18], [5.16, 7.67, 20.18], [1.29, 7.67, 22.41], [3.87, 9.49, 22.41], [6.44, 8.58, 22.41], [2.57, 8.58, 24.61], [-0.0, 9.49, 24.62], [5.15, 7.67, 24.62], [1.92, 1.68, 14.56]], "top_of_the_easiest_route_A": [[3.86, 1.38, 0.01], [6.44, 2.28, 0.08], [1.28, 0.44, 0.08], [3.84, 1.32, 26.81], [1.29, -0.52, 26.82], [6.42, 0.38, 26.88], [3.86, 4.11, 0.01], [6.44, 5.01, 0.08], [1.28, 3.16, 0.08], [3.84, 4.05, 26.81], [1.29, 2.2, 26.82], [6.42, 3.11, 26.88], [3.86, 6.83, 0.01], [6.44, 7.74, 0.08], [1.28, 5.89, 0.08], [3.84, 6.77, 26.81], [1.29, 4.93, 26.82], [6.42, 5.84, 26.88], [3.86, 9.56, 0.01], [6.44, 10.47, 0.08], [1.28, 8.62, 0.08], [3.84, 9.5, 26.81], [1.29, 7.66, 26.82], [6.42, 8.56, 26.88], [5.16, 0.41, 2.27], [2.59, 2.23, 2.27], [0.01, 1.32, 2.28], [3.88, 1.28, 4.49], [1.31, 0.37, 4.49], [6.45, 2.19, 4.49], [5.18, 0.33, 6.72], [0.04, 1.24, 6.72], [2.61, 2.15, 6.72], [1.33, 0.29, 8.94], [6.48, 2.11, 8.93], [3.91, 1.2, 8.94], [0.04, 1.16, 11.16], [2.64, 2.07, 11.17], [5.23, 0.23, 11.12], [6.5, -0.69, 13.39], [1.3, 0.19, 13.33], [3.99, 1.09, 13.28], [-0.0, 1.47, 15.72], [5.13, -0.24, 15.72], [2.42, 0.46, 15.72], [6.44, 0.57, 17.93], [1.3, -0.38, 17.99], [3.87, 1.47, 17.95], [0.01, 1.43, 20.18], [2.59, 0.52, 20.17], [5.16, -0.39, 20.16], [1.29, -0.44, 22.4], [3.87, 1.39, 22.4], [6.44, 0.47, 22.41], [2.57, 0.44, 24.61], [-0.0, 1.35, 24.63], [5.15, -0.48, 24.62], [5.16, 3.14, 2.27], [2.59, 4.96, 2.27], [0.01, 4.05, 2.28], [3.88, 4.01, 4.49], [1.31, 3.1, 4.49], [6.45, 4.92, 4.49], [5.18, 3.06, 6.72], [0.04, 3.96, 6.72], [2.61, 4.88, 6.72], [1.33, 3.02, 8.95], [6.48, 4.84, 8.94], [3.9, 3.93, 8.95], [0.07, 3.88, 11.18], [2.64, 4.79, 11.19], [5.21, 2.99, 11.16], [6.56, 2.05, 13.33], [1.36, 2.88, 13.41], [3.9, 3.87, 13.46], [-0.01, 4.19, 15.72], [5.43, 2.67, 15.65], [2.55, 3.41, 15.88], [6.48, 3.29, 17.99], [1.3, 2.35, 17.96], [3.9, 4.21, 17.97], [0.01, 4.16, 20.17], [2.58, 3.24, 20.18], [5.16, 2.33, 20.17], [1.29, 2.29, 22.4], [3.87, 4.12, 22.4], [6.44, 3.2, 22.41], [2.57, 3.17, 24.61], [-0.0, 4.07, 24.62], [5.15, 2.25, 24.62], [5.16, 5.86, 2.27], [2.59, 7.69, 2.27], [0.01, 6.78, 2.28], [3.88, 6.74, 4.49], [1.31, 5.82, 4.49], [6.45, 7.65, 4.49], [5.18, 5.79, 6.72], [0.04, 6.69, 6.72], [2.61, 7.6, 6.72], [1.34, 5.74, 8.95], [6.48, 7.57, 8.95], [3.9, 6.66, 8.95], [0.07, 6.6, 11.15], [2.63, 7.53, 11.17], [5.19, 5.71, 11.19], [6.48, 4.78, 13.4], [1.34, 5.64, 13.39], [3.91, 6.63, 13.4], [0.09, 6.86, 15.71], [5.17, 5.26, 15.74], [2.61, 6.06, 15.74], [6.46, 6.02, 17.96], [1.29, 5.1, 17.99], [3.88, 6.93, 17.98], [0.01, 6.88, 20.18], [2.59, 5.97, 20.18], [5.16, 5.07, 20.19], [1.29, 5.02, 22.4], [3.87, 6.84, 22.41], [6.44, 5.93, 22.41], [2.57, 5.9, 24.61], [-0.0, 6.8, 24.62], [5.15, 4.98, 24.62], [5.16, 8.59, 2.27], [2.59, 10.42, 2.27], [0.01, 9.5, 2.28], [3.88, 9.47, 4.49], [1.31, 8.55, 4.49], [6.45, 10.38, 4.49], [5.18, 8.51, 6.72], [0.04, 9.43, 6.72], [2.61, 10.33, 6.72], [1.33, 8.47, 8.94], [6.48, 10.29, 8.94], [3.9, 9.38, 8.94], [0.05, 9.35, 11.15], [2.62, 10.25, 11.14], [5.2, 8.44, 11.17], [6.48, 7.52, 13.4], [1.35, 8.38, 13.38], [3.89, 9.35, 13.4], [0.07, 9.62, 15.69], [5.17, 7.95, 15.73], [2.62, 8.71, 15.75], [6.44, 8.76, 17.96], [1.31, 7.82, 17.96], [3.87, 9.66, 17.94], [0.02, 9.61, 20.19], [2.59, 8.7, 20.19], [5.16, 7.8, 20.17], [1.29, 7.75, 22.4], [3.87, 9.57, 22.4], [6.44, 8.66, 22.41], [2.58, 8.62, 24.62], [-0.0, 9.53, 24.62], [5.15, 7.71, 24.62], [3.69, 1.9, 15.09]]}, "notes_on_the_results": {"doubts": ["For C as an interstitial, at the boundary: at its highest point along [1-12] the two sides have sheared by 0.4 Å, which one defect couldn't do to a wide boundary, so that barrier may depend on the cell's width."]}, "run_times": ["search for forms and paths on the learned potential PET-MAD, 18 runs (128 to 157 atoms): 2 to 2,724 s each on 8 vCPUs (AMD EPYC, Intel Xeon).", "search for forms and paths on the learned potential PET-MAD (157 atoms): 5,294 s on 16 vCPUs (Intel Xeon).", "r²SCAN relaxations of forms, paths and saddles in the DFT code, 62 runs (128 to 157 atoms): 181 to 5,322 s each on 8 vCPUs (AMD EPYC, AMD EPYC 9755, Intel Xeon, Intel Xeon 6975P-C).", "r²SCAN single point, with a search for lower electronic states, in the DFT code, 17 runs (128 to 157 atoms): 32 to 76 s each on one H100.", "PBEsol stresses of the perfect crystal, for its lattice, in the DFT code (1 atoms): 5 s on 16 vCPUs (AMD EPYC).", "PBEsol single point, with a search for lower electronic states, in the DFT code, 10 runs (128 to 157 atoms): 25 to 45 s each on one H100.", "RPBE stresses of the perfect crystal, for its lattice, in the DFT code (1 atoms): 4 s on 16 vCPUs (AMD EPYC).", "RPBE single point, with a search for lower electronic states, in the DFT code, 10 runs (128 to 157 atoms): 18 to 43 s each on one H100.", "r²SCAN single point, with a search for lower electronic states, in the DFT code (156 atoms): 59 s on one H200.", "r²SCAN single point, with a search for lower electronic states, in the DFT code (128 atoms): 265 s on 16 vCPUs (AMD EPYC).", "PBEsol single point, with a search for lower electronic states, in the DFT code (128 atoms): 24 s on one H200.", "RPBE single point, with a search for lower electronic states, in the DFT code (128 atoms): 18 s on one H200."]}